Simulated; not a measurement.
{"series": "Paramagnetic pairs with a vacancy of O in hafnon, HfSiO₄, at the charge +1", "what_changes": "its partner (a small v is a vacancy)", "about": "These values are gathered from the members' own records, and the series may have further members that aren't given here. A pair of members is compared in the methods that have both. The methods disagree on it if two put it in opposite orders, each by more than any stated margin, and it's otherwise too close to tell if one is within that margin. Signs are counted likewise. A percentage is null where the mean size is within the margin. Agreement between methods doesn't show that they're right.", "quantities": [{"quantity": "the principal hyperfine coupling of ¹⁷⁷Hf, for the shell and along the axis where it's largest in HSE06, in MHz", "methods_and_checks": ["These are calculated by DFT in VASP, in HSE06, a dielectric-dependent PBE0, r²SCAN and PBEsol, all at HSE06's static structure, with no spin–orbit coupling. Even in the hybrids, a small isotropic part can be off by tens of per cent or more for that reason, as each record's tests on radicals show. Each cell has one k-point. For the same spin density a coupling goes as 1/S. Against measured couplings, HSE06's median error in size was 7% for nuclei other than transition-metal guests' own, which passed our check, and 39% for those, which missed it: d³ and d⁵ ions were too small, and the d⁷ and d⁸ ions of Co, Ni and Cu too large."], "members": [{"member": "Si_Hf, S = 1/2", "note": "never the lowest charge", "HSE06": 34.5, "DD-PBE0": 34.3, "r²SCAN": 34.7, "PBEsol": 38.0}, {"member": "Ti_Hf, S = 1/2", "note": "the PAW file's error in its metal's a is large", "HSE06": 9.25, "DD-PBE0": 9.11, "r²SCAN": 10.6, "PBEsol": 13.3}, {"member": "v_O, S = 1/2", "HSE06": 46.8, "DD-PBE0": 47.1, "r²SCAN": 47.3}]}, {"quantity": "the principal hyperfine coupling of ¹⁷O, for the shell and along the axis where it's largest in HSE06, in MHz", "methods_and_checks": ["These are calculated by DFT in VASP, in HSE06, a dielectric-dependent PBE0, r²SCAN and PBEsol, all at HSE06's static structure, with no spin–orbit coupling. Even in the hybrids, a small isotropic part can be off by tens of per cent or more for that reason, as each record's tests on radicals show. Each cell has one k-point. For the same spin density a coupling goes as 1/S. Against measured couplings, HSE06's median error in size was 7% for nuclei other than transition-metal guests' own, which passed our check, and 39% for those, which missed it: d³ and d⁵ ions were too small, and the d⁷ and d⁸ ions of Co, Ni and Cu too large."], "members": [{"member": "Si_Hf, S = 1/2", "note": "never the lowest charge", "HSE06": -96.7, "DD-PBE0": -97.3, "r²SCAN": -100.0, "PBEsol": -89.2}, {"member": "Ti_Hf, S = 1/2", "note": "the PAW file's error in its metal's a is large", "HSE06": 8.79, "DD-PBE0": 8.64, "r²SCAN": 6.43, "PBEsol": 9.39}, {"member": "v_O, S = 1/2", "HSE06": -13.6, "DD-PBE0": -13.8, "r²SCAN": -16.8, "PBEsol": -10.7}], "agreement": {"margin": 1.0, "all methods": {"on_each_member's_sign": {"agree": 3, "disagree": 0}, "on_each_pair's_order": {"agree": 3, "disagree": 0}}, "DD-PBE0 against HSE06": {"on_each_member's_sign": {"agree": 3, "disagree": 0}, "on_each_pair's_order": {"agree": 3, "disagree": 0}, "mean_difference": -0.317, "mean_absolute_difference_as_percent_of_the_mean_size": 0.8, "mean_absolute_difference_in_changes_between_members_as_percent_of_their_mean_size": 0.4}, "r²SCAN against HSE06": {"on_each_member's_sign": {"agree": 3, "disagree": 0}, "on_each_pair's_order": {"agree": 3, "disagree": 0}, "mean_difference": -2.95, "mean_absolute_difference_as_percent_of_the_mean_size": 7.4, "mean_absolute_difference_in_changes_between_members_as_percent_of_their_mean_size": 0.9}, "PBEsol against HSE06": {"on_each_member's_sign": {"agree": 3, "disagree": 0}, "on_each_pair's_order": {"agree": 3, "disagree": 0}, "mean_difference": 3.67, "mean_absolute_difference_as_percent_of_the_mean_size": 9.2, "mean_absolute_difference_in_changes_between_members_as_percent_of_their_mean_size": 6.5}}}, {"quantity": "the principal hyperfine coupling of ²⁹Si, for the shell and along the axis where it's largest in HSE06, in MHz", "methods_and_checks": ["These are calculated by DFT in VASP, in HSE06, a dielectric-dependent PBE0, r²SCAN and PBEsol, all at HSE06's static structure, with no spin–orbit coupling. Even in the hybrids, a small isotropic part can be off by tens of per cent or more for that reason, as each record's tests on radicals show. Each cell has one k-point. For the same spin density a coupling goes as 1/S. Against measured couplings, HSE06's median error in size was 7% for nuclei other than transition-metal guests' own, which passed our check, and 39% for those, which missed it: d³ and d⁵ ions were too small, and the d⁷ and d⁸ ions of Co, Ni and Cu too large."], "members": [{"member": "Si_Hf, S = 1/2", "note": "never the lowest charge", "HSE06": -816.0, "DD-PBE0": -820.0, "r²SCAN": -831.0, "PBEsol": -759.0}, {"member": "Ti_Hf, S = 1/2", "note": "the PAW file's error in its metal's a is large", "HSE06": -7.76, "DD-PBE0": -7.46, "r²SCAN": -12.9, "PBEsol": -17.7}, {"member": "v_O, S = 1/2", "HSE06": 98.3, "DD-PBE0": 100.0, "PBEsol": 73.0}]}]}